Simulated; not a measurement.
{"formula": "Th2Ga2Te", "space_group": "R-3m", "property": "orbital make-up of the electronic states", "method": {"name": "r²SCAN+rVV10, with Löwdin's projections of the states", "program": "our DFT code", "known_error": "In our tests on 61 crystals, our DFT code and VASP agreed within 0.05 eV on a centre and 1 point on a share nine times in ten, but another choice of orbitals often changes a share by 10 to 60% of itself, and typically moves a centre by 0.1 eV, or by 0.3 for an early metal's d and 0.7 for a metal's p."}, "notes": ["Our DFT code projects the states on free atoms' orbitals, made orthogonal by Löwdin's method, and our own script averages over energy, so counts and shares are approximate.", "A shell's centre is the mean energy of the middle 80% of its filled states, over all its element's atoms, and its marks are the means around their 10% and 90% points. Its count includes its share of the bonds, so a formally empty shell has one too.", "Energies are from the Fermi level, and states are counted down to −12 eV, or −17 for Th 6d, Ga 4s, Ga 4p, Te 5s and Te 5p. A shell may have gaps between its marks, so its centre is a mean and needn't be a level. Weight in a distant band can pull a mark far out, and the centre too.", "Densities of states are of both spins, and are converged to about 5%, except beside narrow peaks and in dips. Those at the Fermi level are averaged over about 0.1 eV, so beside a steep edge they take in its tail.", "The rest of the states lies in shells that aren't named, such as most elements' outer s, or in no orbital, as between the atoms. Most metals' empty p shells aren't projected on, so their neighbours' counts and shares take in part of that weight.", "The d shell of Th is wide enough to take in part of the neighbours' states, so its weight in the filled states and at the Fermi level can be too high.", "The f shell of Th is empty in the free atom, so its count is mixed in from other states, and its weight in the filled states and at the Fermi level depends much on the projection.", "These states are calculated without spin–orbit coupling, which would split Te 5p, Th 5f and Th 6d."], "structure": {"cell": {"a": 4.223, "c": 25.111}, "sites": [["Th", "6c", 0, 0, 0.4187], ["Ga", "6c", 0, 0, 0.1682], ["Te", "3a", 0, 0, 0]], "relaxed_in": "r²SCAN+rVV10", "starting_structure": "a guess, made by putting other elements into another crystal's structure, and relaxing or resizing it with learned potentials"}, "values": {"filled_shells": {"Th 6d": {"electrons_per_atom": 2.9, "centre_eV": -2.69, "lower_mark_eV": null, "upper_mark_eV": -0.6}, "Th 5f": {"electrons_per_atom": 0.5, "centre_eV": -1.86, "lower_mark_eV": -4.7, "upper_mark_eV": -0.2}, "Ga 4s": {"electrons_per_atom": 0.9, "centre_eV": -7.51, "lower_mark_eV": -9.5, "upper_mark_eV": -4.1}, "Ga 4p": {"electrons_per_atom": 2.2, "centre_eV": -3.21, "lower_mark_eV": null, "upper_mark_eV": -1.3}, "Te 5s": {"electrons_per_atom": 1.6, "centre_eV": -12.42, "lower_mark_eV": -12.7, "upper_mark_eV": -12.0}, "Te 5p": {"electrons_per_atom": 4.2, "centre_eV": -4.22, "lower_mark_eV": -5.2, "upper_mark_eV": -2.8}}, "states_at_the_fermi_level_per_eV_per_atom": 0.44, "mean_states_per_eV_per_atom_in_ranges_from_the_fermi_level": {"−1.5 to 0 eV": 0.51, "−0.3 to 0 eV": 0.35, "0 to 0.3 eV": 0.54, "0 to 1.5 eV": 1.36}, "shares_at_the_fermi_level_percent": {"Th 6d": 47, "Th 5f": 32, "Ga 4p": 9, "Ga 4s": 3, "Te 5p": 3, "Te 5s": 1, "the rest": 6}, "states_at_the_fermi_level_per_eV_per_atom_of_its_element": {"Th 6d": 0.51, "Th 5f": 0.35, "Ga 4s": 0.035, "Ga 4p": 0.1, "Te 5s": 0.013, "Te 5p": 0.058}}, "ground_state": {"method": "r²SCAN+rVV10", "program": "our DFT code", "energy_above_hull_meV_per_atom": 0, "magnetic_order": "none"}, "notes_on_the_results": {"notes": ["Part of Th 6d lies far down, among the s bands, which pull its lower mark down to −7.6 eV, so that isn't given as a value.", "Part of Ga 4p lies far down, among the s bands, which pull its lower mark down to −7.5 eV, so that isn't given as a value.", "Within 1.5 eV of the Fermi level the density of states, per eV and atom and averaged over about 0.1 eV, is highest (3.75) at the upper end of that range. Within 1.5 eV of the Fermi level it is lowest (0.32) at −0.25 eV."]}, "run_times": {"this_property": ["Our DFT code, r²SCAN+rVV10 single point with density of states (5 atoms, 10×10×10 k-mesh, 18×18×18 k-mesh for the density of states): 27 s on 16 vCPUs (Intel Xeon)."]}}